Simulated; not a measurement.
{"material": "amorphous Ge₂₄As₁₉Si₁₃Se₃₄.₃Te₉.₇", "family": "chalcogenide glasses", "design": {"Ge": 24, "As": 19, "Sb": 0, "Si": 13, "Ga": 0, "chalcogens": {"Se": 78, "Te": 22}}, "nominal_atomic_percent": {"Ge": 24, "As": 19, "Si": 13, "Se": 34.32, "Te": 9.68}, "method": "One small cell of this glass, which a learned potential quenched from the melt. r²SCAN-D3 in the DFT code relaxed the atoms without spin, in a cell whose volume the potential had set, and HSE06 was run on the result. A gap lies between a cell's highest filled and lowest empty levels at Γ. The gap without tail states leaves about four orbitals per hundred atoms out of each band. The formation energy is from the elements' crystals, with no correction. The quench is many orders of magnitude faster than any real melt's, and the glass has no hydrogen or pores, so a deposited film may be denser or lighter. This composition may crystallise or unmix when it is really melted. In tests r²SCAN-D3 lowered the potential's resting cells by 20 to 75 meV/atom, so the potential's structures are approximate.", "check_against_measurements": "None of these values has been checked against measurements.", "atoms_in_the_cell": {"As": 16, "Ge": 19, "Se": 28, "Si": 10, "Te": 8}, "shows_crystalline_order": false, "formation_energy_ev_per_atom": -0.1, "r2scan_gap_ev": 0.63, "r2scan_gap_without_tail_states_ev": 1.411, "hse06_gap_ev": 0.858, "hse06_gap_without_tail_states_ev": 1.789, "relaxation": {"converged": true, "steps": 13, "energy_change_ev": -2.341, "largest_force_left_ev_per_angstrom": 0.057}, "structure_from_the_learned_potential": {"cubic_cell_side_angstrom": 13.292, "positions_angstrom": {"As": [[4.382, 3.3, 0.141], [10.426, 5.607, 8.181], [0.31, 1.08, 12.857], [8.965, 12.22, 4.493], [1.109, 10.632, 4.306], [9.576, 9.531, 8.912], [12.993, 8.955, 7.694], [12.21, 9.684, 3.754], [4.804, 8.882, 0.479], [1.869, 4.97, 2.631], [12.456, 4.352, 8.763], [11.335, 10.829, 7.605], [3.344, 3.653, 4.023], [2.211, 2.646, 7.248], [4.694, 11.351, 0.55], [1.389, 6.662, 4.43]], "Ge": [[4.161, 0.073, 4.102], [1.147, 6.535, 11.352], [2.097, 0.68, 5.699], [2.534, 8.261, 12.697], [10.516, 10.488, 5.342], [9.85, 4.343, 3.16], [11.298, 7.737, 9.021], [12.701, 7.927, 5.452], [6.653, 5.509, 1.643], [5.696, 3.76, 3.21], [11.6, 2.279, 0.689], [3.615, 5.786, 5.204], [1.983, 8.666, 3.088], [3.053, 3.407, 11.289], [3.954, 12.197, 11.54], [2.407, 0.963, 11.195], [1.351, 1.024, 8.942], [9.199, 8.423, 5.509], [7.428, 10.681, 3.215]], "Se": [[10.118, 0.649, 1.642], [12.097, 4.109, 2.068], [10.118, 10.238, 1.064], [3.634, 9.094, 7.438], [6.474, 4.319, 10.258], [10.084, 2.404, 4.739], [8.119, 8.382, 3.395], [4.666, 5.663, 0.238], [8.105, 4.038, 0.265], [7.67, 12.109, 6.548], [12.237, 1.044, 8.97], [4.64, 5.43, 7.36], [10.539, 12.389, 11.464], [5.263, 7.113, 4.081], [5.475, 1.524, 7.943], [10.67, 2.841, 11.838], [8.945, 1.869, 8.521], [1.032, 4.324, 12.292], [4.891, 7.625, 10.354], [5.08, 10.726, 4.06], [2.861, 0.234, 2.044], [0.009, 12.061, 0.58], [6.843, 1.034, 11.57], [5.54, 11.385, 9.871], [7.919, 8.474, 7.503], [0.787, 8.417, 1.059], [6.98, 4.313, 5.196], [1.531, 6.301, 8.953]], "Si": [[10.921, 12.187, 0.433], [6.937, 2.183, 9.576], [0.975, 12.446, 2.728], [7.85, 2.246, 4.98], [11.834, 0.97, 11.206], [3.634, 7.077, 8.512], [4.117, 9.654, 9.605], [7.481, 1.051, 6.956], [4.349, 8.856, 2.854], [6.452, 3.188, 12.263]], "Te": [[6.59, 1.23, 2.976], [13.119, 0.738, 4.3], [11.986, 7.474, 11.495], [2.02, 10.312, 10.934], [7.357, 11.224, 0.639], [0.029, 3.794, 6.409], [10.681, 6.174, 5.49], [1.954, 12.184, 7.606]]}}, "structure_relaxed_by_dft": {"cubic_cell_side_angstrom": 13.292, "positions_angstrom": {"As": [[4.522, 3.185, 13.192], [10.599, 5.471, 8.033], [0.421, 1.346, 12.981], [8.829, 12.121, 4.563], [1.129, 10.629, 4.233], [9.234, 9.22, 9.036], [12.753, 9.248, 8.08], [12.199, 9.564, 4.059], [4.788, 8.803, 0.313], [2.235, 4.856, 2.108], [12.756, 4.369, 8.62], [10.855, 10.843, 7.93], [3.358, 3.63, 3.9], [2.269, 2.395, 7.062], [4.592, 11.263, 0.565], [1.27, 6.566, 3.962]], "Ge": [[4.127, 0.104, 4.305], [1.11, 6.512, 11.346], [1.873, 0.346, 5.655], [2.439, 8.314, 12.662], [10.515, 10.556, 5.532], [9.765, 4.514, 3.34], [11.198, 7.662, 9.109], [13.135, 8.068, 5.853], [6.485, 5.814, 1.735], [5.729, 3.903, 3.251], [11.623, 2.399, 0.822], [3.356, 5.8, 4.979], [1.955, 8.698, 2.948], [3.399, 3.346, 10.911], [4.135, 12.158, 11.532], [2.496, 0.936, 11.296], [1.507, 0.952, 8.982], [9.213, 8.458, 5.507], [7.48, 10.554, 3.121]], "Se": [[10.189, 0.666, 1.693], [11.935, 4.311, 2.185], [10.294, 10.341, 1.189], [3.644, 9.063, 7.334], [6.979, 4.312, 10.201], [10.016, 2.519, 4.764], [8.249, 8.271, 3.338], [4.188, 5.499, 0.576], [8.115, 4.392, 0.429], [7.356, 11.945, 6.488], [12.401, 1.504, 9.094], [4.226, 5.307, 7.204], [10.89, 12.487, 11.467], [5.146, 7.202, 4.218], [5.507, 1.388, 8.143], [10.744, 3.051, 11.927], [8.966, 1.622, 8.429], [1.274, 4.164, 11.891], [4.725, 7.447, 10.243], [5.139, 10.627, 3.946], [2.924, 0.286, 2.212], [0.148, 12.313, 0.545], [7.02, 1.153, 11.706], [5.667, 11.152, 9.803], [7.805, 8.224, 7.397], [0.673, 8.603, 0.961], [6.87, 4.249, 5.383], [1.263, 6.748, 8.943]], "Si": [[11.009, 12.251, 0.457], [7.098, 2.123, 9.63], [0.976, 12.547, 2.791], [7.787, 2.212, 4.999], [11.936, 1.231, 11.329], [3.482, 7.03, 8.376], [4.141, 9.567, 9.505], [7.387, 0.893, 6.917], [4.334, 8.782, 2.725], [6.691, 3.381, 12.309]], "Te": [[6.672, 1.461, 2.842], [12.863, 0.624, 4.305], [11.853, 7.15, 11.597], [2.11, 10.379, 10.889], [7.295, 11.066, 0.576], [0.138, 3.664, 6.269], [10.955, 6.372, 5.559], [1.502, 12.008, 7.676]]}}, "run_times": ["a learned potential's quench at 0.5 K/ps in LAMMPS, 4 melts to a run, 4 runs (399 to 401 atoms): 6,719 to 6,916 s each on 4 vCPUs (AMD EPYC).", "a learned potential's quench of 6 small cells in LAMMPS (83 atoms): 254 s on 4 vCPUs (AMD EPYC).", "r²SCAN-D3 relaxation, 6 runs (78 to 84 atoms): 83 to 316 s each on 16 vCPUs (AMD EPYC, Intel Xeon).", "r²SCAN-D3 single point, 6 runs (78 to 84 atoms): 10 to 17 s each on 16 vCPUs (AMD EPYC, Intel Xeon).", "HSE06 single point, 6 runs (78 to 84 atoms): 31 to 65 s each on 16 vCPUs (AMD EPYC, Intel Xeon)."]}